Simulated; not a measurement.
{"property": "how strain changes a point defect's energies", "host": "rock-salt MgO", "formula": "MgO", "defect": "Ga on a site of Mg paired with Ti on a site of Mg", "symbol": "Ga_Mg–Ti_Mg", "method": "Plane-wave PAW DFT, in a supercell of 160 sites with one k-point away from Γ, Gaussian smearing of 0.01 eV and no symmetry, at 0 K and without vibrations, dispersion or spin–orbit coupling. Each charge starts from its own lowest site, structure and spin, which a search of many sites, rebonded shapes and random moves had found in r²SCAN and HSE06, without strain and with an older build. HSE06 relaxed the atoms to 0.005 eV/Å without strain, and to 0.01 at each strain of the series. DD-r²SCAN and r²SCAN each moved the atoms again, without strain. Each method has its own lattice and elastic constants, and its cutoff's middle is 510 eV in HSE06, 570 eV in DD-r²SCAN and 570 eV in r²SCAN. DD-r²SCAN is a dielectric-dependent global hybrid on r²SCAN, whose 33.3% of exact exchange is the inverse of r²SCAN's optical permittivity. G₀W₀ gives only the slope of the host's gap, on r²SCAN's orbitals and lattice and among 6×6×6 k-points. Each relaxed cell was searched for lower electronic states, with an open shell's net spin held. A strained one starts from the unstrained structure and magnetic order, so another form may come lower under strain. Dipoles come from the stress less the perfect supercell's, averaged over the defect's own symmetry. Charged formation energies have Kumagai and Oba's correction, with r²SCAN's static permittivity and its slope in the strain. Their dipoles take the band edge's own slope, in place of the program's estimated offset.", "known_error": "Against measurements, and as a share of their mean size, HSE06 missed the volumes of 12 dopants in Si, Ge, GaAs and diamond by 20% on average, the pressure shifts of 16 levels in Si, Ge, GaAs and InP by 19%, and the traceless dipoles of 6 defects in Si and diamond by 26%, with every clear sign right. Most of those levels' shifts are largely the band's own. No other host was checked, and so no oxide or nitride.", "definitions": "Strain and stress are positive in tension. The conventional cell's a lies along x and its b in the plane of x and y, and tensors are listed as xx, yy, zz, yz, xz and xy. The elastic dipole is minus the formation energy's slope in the strain, with the atoms' chemical potentials fixed. The relaxation volume is that energy's slope in the pressure, where 1 Å³ is 6.24 meV/GPa. It's the crystal's change of volume at a fixed number of sites. An atom's listed neighbours are only its nearest, and may leave out bonds that are over about a tenth longer. A charged defect's values depend on where its electrons go, and have the Fermi level tied to the valence band's top unless they name the conduction band. Where a strain splits either edge, dipoles and slopes take its mean, while the series takes the highest valence state and the lowest conduction one. Under biaxial strain the crystal is a film on the named plane with a free face, and under uniaxial stress a bar along the named direction with free sides, both by linear elasticity. Planes or directions that are alike in HSE06 are listed apart where another method tells them apart. They may be alike only by chance. Otherwise that method's state has less symmetry, or a slight distortion was averaged away in HSE06, and then which of them is singled out is arbitrary. Slopes are for the printed orientation under each equivalent plane or direction. The series takes at each sign the one that lowers the energy most, as if the defect could turn. Each charge is oriented and turned by itself, so the difference of two charges' printed slopes needn't be a level's.", "notes": ["At the charge +2: In the search this pair lay above its separated parts at every Fermi level, so it isn't bound, and would last only while they can't move.", "By the search it can also take the charge +3, at which it wasn't strained.", "All the methods share a supercell and k-point that needn't have the host's symmetry. Where an unpaired electron has nearly equal orbitals to choose from, that can pick one or turn the dipole."], "host_crystal": {"space_group": "Fm-3m", "a_b_c_Å": {"HSE06": [4.202, 4.202, 4.202], "DD-r²SCAN": [4.166, 4.166, 4.166], "r²SCAN": [4.204, 4.204, 4.204]}, "volume_per_atom_Å3": {"HSE06": 9.27, "DD-r²SCAN": 9.04, "r²SCAN": 9.29}, "bulk_modulus_GPa": {"HSE06": 167, "DD-r²SCAN": 181, "r²SCAN": 167}, "elastic_constants_in_HSE06_GPa": {"C11": 306, "C12": 97, "C44": 155}, "band_gap_eV": {"HSE06": 6.55, "DD-r²SCAN": 8.94, "r²SCAN": 5.69}, "gap_under_pressure_meV_per_GPa": {"HSE06": 64.5, "DD-r²SCAN": 64.7, "r²SCAN": 61.2, "G₀W₀": 73.0}, "dipole_to_add_per_unit_charge_for_the_conduction_band_in_HSE06_eV": [10.8, 10.8, 10.8, 0.0, 0.0, 0.0]}, "states": [{"charge": 2, "net_spin_μB": 1, "structure_in_HSE06": {"point_group_within_0.04_Å": "mm2", "in_words": "One Ti has 6 O at 2.01 to 2.10 Å, and lies on a site of Mg, which in the perfect crystal has 6 neighbours at a mean 2.10 Å. One Ga has 6 O at 1.99 to 2.06 Å, and lies on a site of Mg, which in the perfect crystal has 6 neighbours at a mean 2.10 Å. The largest moments, in μB, are 0.85 on Ti.", "nearest_atoms_Å": ["Ga 0.00 1.07 -1.07", "Ti 0.00 -1.07 1.07", "O 0.00 3.07 -1.04", "O 0.00 1.04 -3.07", "O -2.01 -1.05 1.05", "O 2.01 -1.06 1.05", "O -2.01 1.04 -1.04", "O 2.01 1.04 -1.03", "O 0.00 1.03 0.98", "O 0.00 -0.98 -1.03", "O 0.00 -1.06 3.15", "O 0.00 -3.15 1.06"]}, "Bader_charges_and_volumes_in_HSE06": "Ti +2.02 e and 7.8 Å³; Ga +1.97 e and 6.9 Å³; the perfect host's Mg +1.74 e and 4.5 Å³; the perfect host's O -1.74 e and 14.1 Å³", "elastic_dipole_eV": {"HSE06": [1.7, 3.9, 3.9, -0.3, 0.0, 0.0], "DD-r²SCAN": [1.9, 4.2, 4.2, -0.3, 0.0, 0.0], "r²SCAN": [2.0, 4.4, 4.4, -0.4, 0.0, 0.0]}, "relaxation_volume_Å3": {"HSE06": 3.0, "DD-r²SCAN": 3.0, "r²SCAN": 3.4}, "relaxation_volume_with_the_Fermi_level_at_the_conduction_band_Å3": {"HSE06": 23.7, "DD-r²SCAN": 23.8, "r²SCAN": 23.0}, "slopes_of_the_formation_energy": {"meV_per_%_of_biaxial_strain": {"(0 0 1), (0 1 0)": {"HSE06": -31, "DD-r²SCAN": -36, "r²SCAN": -37}, "(1 0 0)": {"HSE06": -67, "DD-r²SCAN": -73, "r²SCAN": -75}}, "meV_per_%_of_strain_under_uniaxial_stress": {"[1 1 0], [1 -1 0], [1 0 -1], [1 0 1]": {"HSE06": -15, "DD-r²SCAN": -17, "r²SCAN": -18}, "[0 1 1]": {"HSE06": -29, "DD-r²SCAN": -31, "r²SCAN": -31}, "[0 1 -1]": {"HSE06": -35, "DD-r²SCAN": -37, "r²SCAN": -40}}}}, {"charge": 1, "net_spin_μB": 2, "structure_in_HSE06": {"point_group_within_0.04_Å": "mm2", "in_words": "One Ti has 6 O at 2.14 to 2.17 Å, 11 Mg at 2.98 to 3.00 Å and 1 Ga at 3.02 Å, and lies on a site of Mg, which in the perfect crystal has 6 neighbours at a mean 2.10 Å. One Ga has 6 O at 2.02 to 2.03 Å, and lies on a site of Mg, which in the perfect crystal has 6 neighbours at a mean 2.10 Å. The largest moments, in μB, are 1.60 on Ti.", "nearest_atoms_Å": ["Ga 1.07 1.07 0.00", "Ti -1.07 -1.07 0.00", "O 1.10 -0.95 0.00", "O 3.08 1.05 0.00", "O -0.95 1.10 0.00", "O 1.05 3.08 0.00", "O 1.04 1.04 2.03", "O 1.05 1.05 -2.03", "O -1.05 -1.05 -2.13", "O -1.05 -1.05 2.14", "O -3.22 -1.07 0.00", "O -1.07 -3.22 0.00", "Mg -3.17 -3.17 0.00", "Mg -1.06 -3.18 2.11", "Mg -1.06 -3.18 -2.11", "Mg 1.03 -3.19 0.00", "Mg -3.19 1.03 0.00", "Mg -3.18 -1.06 2.11", "Mg -3.18 -1.06 -2.11", "Mg -1.07 1.05 2.12"]}, "Bader_charges_and_volumes_in_HSE06": "Ti +1.51 e and 9.5 Å³; Ga +1.97 e and 6.9 Å³", "elastic_dipole_eV": {"HSE06": [3.7, 3.7, 2.8, 0.0, 0.0, 1.3], "DD-r²SCAN": [4.2, 4.2, 3.3, 0.0, 0.0, 1.1], "r²SCAN": [2.9, 5.0, 2.9, 0.0, 0.0, 1.4]}, "relaxation_volume_Å3": {"HSE06": 3.2, "DD-r²SCAN": 3.4, "r²SCAN": 3.5}, "relaxation_volume_with_the_Fermi_level_at_the_conduction_band_Å3": {"HSE06": 13.6, "DD-r²SCAN": 13.8, "r²SCAN": 13.3}, "slopes_of_the_formation_energy": {"meV_per_%_of_biaxial_strain": {"(0 0 1)": {"HSE06": -55, "DD-r²SCAN": -63, "r²SCAN": -61}, "(0 1 0)": {"HSE06": -41, "DD-r²SCAN": -50, "r²SCAN": -28}, "(1 0 0)": {"HSE06": -41, "DD-r²SCAN": -50, "r²SCAN": -61}}, "meV_per_%_of_strain_under_uniaxial_stress": {"[1 1 0]": {"HSE06": -40, "DD-r²SCAN": -41, "r²SCAN": -43}, "[1 -1 0]": {"HSE06": -13, "DD-r²SCAN": -18, "r²SCAN": -14}, "[1 0 -1], [1 0 1]": {"HSE06": -20, "DD-r²SCAN": -23, "r²SCAN": -13}, "[0 1 1], [0 1 -1]": {"HSE06": -20, "DD-r²SCAN": -23, "r²SCAN": -29}}}}, {"charge": -1, "net_spin_μB": 2, "structure_in_HSE06": {"point_group_within_0.04_Å": "mm2", "in_words": "One Ti has 6 O at 2.16 to 2.28 Å, 1 Ga at 2.74 Å, 4 Mg at 2.87 Å and 6 Mg at 3.06 to 3.09 Å, and lies 0.21 Å from a site of Mg, which in the perfect crystal has 6 neighbours at a mean 2.10 Å. One Ga has 6 O at 2.18 to 2.43 Å and 1 Ti at 2.74 Å, and lies on a site of Mg, which in the perfect crystal has 6 neighbours at a mean 2.10 Å. The host's other largest moves are O by 0.37 Å and O by 0.37 Å. The largest moments, in μB, are 1.60 on Ti.", "nearest_atoms_Å": ["Ga 0.97 0.97 0.00", "Ti -0.97 -0.97 0.00", "O 1.14 -1.45 0.00", "O -1.45 1.14 0.00", "O 3.15 0.99 0.00", "O 0.99 3.15 0.00", "O -1.10 -1.10 -2.19", "O -1.10 -1.10 2.19", "O -3.24 -1.11 0.00", "O -1.12 -3.24 0.00", "O 1.03 1.03 2.28", "O 1.03 1.03 -2.29", "Mg -1.12 1.00 2.08", "Mg 1.00 -1.12 -2.08", "Mg -1.11 1.00 -2.08", "Mg 1.00 -1.11 2.08", "Mg -1.10 -3.20 2.09", "Mg -3.20 -1.10 -2.10", "Mg -1.10 -3.20 -2.10", "Mg -3.20 -1.10 2.09"]}, "Bader_charges_and_volumes_in_HSE06": "Ti +1.45 e and 9.9 Å³; Ga +0.79 e and 12.5 Å³", "elastic_dipole_eV": {"HSE06": [16.4, 16.4, 18.5, 0.0, 0.0, -4.3], "DD-r²SCAN": [17.7, 17.7, 19.4, 0.0, 0.0, -5.2], "r²SCAN": [15.6, 15.6, 17.5, 0.0, 0.0, -5.0]}, "relaxation_volume_Å3": {"HSE06": 16.4, "DD-r²SCAN": 16.2, "r²SCAN": 15.6}, "relaxation_volume_with_the_Fermi_level_at_the_conduction_band_Å3": {"HSE06": 6.1, "DD-r²SCAN": 5.8, "r²SCAN": 5.8}, "slopes_of_the_formation_energy": {"meV_per_%_of_biaxial_strain": {"(0 0 1)": {"HSE06": -210, "DD-r²SCAN": -238, "r²SCAN": -204}, "(0 1 0), (1 0 0)": {"HSE06": -244, "DD-r²SCAN": -264, "r²SCAN": -236}}, "meV_per_%_of_strain_under_uniaxial_stress": {"[1 1 0]": {"HSE06": -55, "DD-r²SCAN": -57, "r²SCAN": -44}, "[1 -1 0]": {"HSE06": -145, "DD-r²SCAN": -167, "r²SCAN": -150}, "[1 0 -1], [0 1 1], [1 0 1], [0 1 -1]": {"HSE06": -116, "DD-r²SCAN": -124, "r²SCAN": -112}}}}], "levels": [{"transition": "(+2/+1)", "above_the_valence_band_eV": {"HSE06": 4.55, "DD-r²SCAN": 5.53, "r²SCAN": 3.81}, "growth_of_its_distance_from_the_valence_band_meV_per_GPa": {"HSE06": 1, "DD-r²SCAN": 2, "r²SCAN": 0}, "growth_of_its_distance_from_the_conduction_band_meV_per_GPa": {"HSE06": 63, "DD-r²SCAN": 62, "r²SCAN": 61}}, {"transition": "(+1/-1)", "above_the_valence_band_eV": {"HSE06": 5.58, "DD-r²SCAN": 7.07, "r²SCAN": 4.75}, "growth_of_its_distance_from_the_valence_band_meV_per_GPa": {"HSE06": 41, "DD-r²SCAN": 40, "r²SCAN": 38}, "growth_of_its_distance_from_the_conduction_band_meV_per_GPa": {"HSE06": 23, "DD-r²SCAN": 25, "r²SCAN": 23}}], "agreement_of_the_methods": "Each of the defect's volumes and slopes has 3 methods. Of the 26 that aren't close to zero, they agree on every sign, and their range is a median 11% of the largest size. They agree on the order of the charges' volumes.", "series_in_HSE06": {"hydrostatic_pressure": {"volume_change_%": [-1.5, 0.0, 1.5], "pressure_GPa": [2.59, 0.0, -2.42], "band_gap_eV": [6.718, 6.554, 6.395], "charge_+2": {"change_in_formation_energy_meV": [49, 0, -45], "the_same_at_the_conduction_band_meV": [376, 0, -364], "mean_distance_from_Ti_to_its_6_nearest_O_Å": [2.054, 2.061, 2.068], "mean_distance_from_Ga_to_its_6_nearest_O_Å": [2.015, 2.022, 2.029]}, "charge_+1": {"change_in_formation_energy_meV": [53, 0, -49], "the_same_at_the_conduction_band_meV": [216, 0, -208], "mean_distance_from_Ti_to_its_6_nearest_O_Å": [2.144, 2.154, 2.164], "mean_distance_from_Ga_to_its_6_nearest_O_Å": [2.014, 2.021, 2.028]}, "charge_-1": {"change_in_formation_energy_meV": [259, 0, -254], "mean_distance_from_Ti_to_its_6_nearest_O_Å": [2.204, 2.211, 2.217], "mean_distance_from_Ga_to_its_6_nearest_O_Å": [2.284, 2.298, 2.312]}, "(+2/+1)_above_the_valence_band_eV": [4.55, 4.547, 4.543], "(+1/-1)_above_the_valence_band_eV": [5.678, 5.575, 5.472]}, "biaxial_strain_on_(0 0 1)_unless_another_is_named": {"strain_%": [-2.0, -1.0, 0.0, 1.0, 2.0], "stress_GPa": [-7.76, -3.63, 0.0, 3.2, 6.02], "volume_change_per_unit_strain": 1.36, "band_gap_eV": [6.792, 6.671, 6.554, 6.392, 6.232], "rise_of_the_valence_top_beyond_its_mean_slope_meV": [51, 29, 0, 15, 28], "charge_+2": {"plane": ["(0 0 1)", "(0 0 1)", null, "(1 0 0)", "(1 0 0)"], "change_in_formation_energy_meV": [169, 89, 0, -36, -75], "the_same_at_the_conduction_band_meV": [645, 322, 0, -361, -720], "mean_distance_from_Ti_to_its_6_nearest_O_Å": [2.049, 2.055, 2.061, 2.069, 2.077], "mean_distance_from_Ga_to_its_6_nearest_O_Å": [2.009, 2.015, 2.022, 2.028, 2.034]}, "charge_+1": {"plane": ["(0 1 0)", "(0 1 0)", null, "(0 0 1)", "(0 0 1)"], "change_in_formation_energy_meV": [121, 61, 0, -37, -69], "the_same_at_the_conduction_band_meV": [359, 178, 0, -199, -392], "mean_distance_from_Ti_to_its_6_nearest_O_Å": [2.137, 2.145, 2.154, 2.163, 2.172], "mean_distance_from_Ga_to_its_6_nearest_O_Å": [2.009, 2.016, 2.021, 2.027, 2.033]}, "charge_-1": {"plane": ["(0 0 1)", "(0 0 1)", null, "(0 1 0)", "(0 1 0)"], "change_in_formation_energy_meV": [397, 188, 0, -258, -507], "mean_distance_from_Ti_to_its_6_nearest_O_Å": [2.194, 2.202, 2.211, 2.217, 2.224], "mean_distance_from_Ga_to_its_6_nearest_O_Å": [2.277, 2.287, 2.298, 2.311, 2.325]}, "(+2/+1)_above_the_valence_band_eV": [4.499, 4.519, 4.547, 4.546, 4.553], "(+1/-1)_above_the_valence_band_eV": [5.713, 5.639, 5.575, 5.465, 5.356]}, "uniaxial_stress_along_[1 1 0]_unless_another_is_named": {"strain_%": [-1.0, 0.0, 1.0], "stress_GPa": [-3.36, 0.0, 3.15], "volume_change_per_unit_strain": 0.65, "band_gap_eV": [6.59, 6.554, 6.438], "rise_of_the_valence_top_beyond_its_mean_slope_meV": [33, 0, 45], "charge_+2": {"direction": ["[1 1 0]", null, "[0 1 -1]"], "change_in_formation_energy_meV": [80, 0, 55], "the_same_at_the_conduction_band_meV": [151, 0, -177], "mean_distance_from_Ti_to_its_6_nearest_O_Å": [2.058, 2.061, 2.065], "mean_distance_from_Ga_to_its_6_nearest_O_Å": [2.019, 2.022, 2.025]}, "charge_+1": {"direction": ["[1 -1 0]", null, "[1 1 0]"], "change_in_formation_energy_meV": [44, 0, 5], "the_same_at_the_conduction_band_meV": [80, 0, -111], "mean_distance_from_Ti_to_its_6_nearest_O_Å": [2.149, 2.154, 2.158], "mean_distance_from_Ga_to_its_6_nearest_O_Å": [2.018, 2.021, 2.024]}, "charge_-1": {"direction": ["[1 1 0]", null, "[1 -1 0]"], "change_in_formation_energy_meV": [22, 0, -188], "mean_distance_from_Ti_to_its_6_nearest_O_Å": [2.211, 2.211, 2.219], "mean_distance_from_Ga_to_its_6_nearest_O_Å": [2.29, 2.298, 2.3]}, "(+2/+1)_above_the_valence_band_eV": [4.511, 4.547, 4.496], "(+1/-1)_above_the_valence_band_eV": [5.564, 5.575, 5.479]}}, "run_times": ["HSE06 relaxation and search for lower states of the perfect supercell, in the DFT code (160 atoms): 27 s on one H100.", "HSE06 relaxation and search for lower states, in the DFT code, 3 runs (160 atoms): 39 to 92 s each on one H100.", "HSE06 relaxations and searches for lower states under strain of the perfect supercell, in the DFT code (160 atoms): 40 s on one H100.", "HSE06 relaxations and searches for lower states under strain of the perfect supercell, in the DFT code, 6 runs (160 atoms): 38 to 85 s each on one H200.", "HSE06 relaxations and searches for lower states under strain, in the DFT code, 3 runs (160 atoms): 250 to 411 s each on one H100.", "DD-r²SCAN relaxation and search for lower states of the perfect supercell, in the DFT code (160 atoms): 33 s on one H200.", "DD-r²SCAN relaxation and search for lower states, in the DFT code, 3 runs (160 atoms): 57 to 112 s each on one H100.", "r²SCAN relaxation and search for lower states of the perfect supercell, in the DFT code (160 atoms): 104 s on 8 vCPUs (AMD EPYC).", "r²SCAN relaxation and search for lower states, in the DFT code, 3 runs (160 atoms): 292 to 1,037 s each on 8 vCPUs (AMD EPYC 9755)."]}